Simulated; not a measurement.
{"formula": "TlHP2O6", "space_group": "P-1", "property": "Bader charges", "method": {"name": "r²SCAN, with Bader's analysis of the density", "program": "our DFT code", "known_error": "In our tests on over 100 crystals, our DFT code's and VASP's mean charges of an element differed by 0.01 e in the median, and by about 0.3 e at most, in perchlorates, where our DFT code's match a calculation with all the electrons."}, "notes": ["Sites are numbered by element in the order of the structure's list, and are given only where an element's atoms differ by 0.05 e or more.", "A Bader charge is not an oxidation state: in a salt it's usually smaller, and in an alloy it also counts how the atoms share the space.", "Our own script averages the atoms' charges, and gives any maximum of the density on a bond between two like atoms of a non-metal or metalloid to those atoms.", "The values leave out spin–orbit coupling.", "The remaining notes are on the crystal's structure and ground state.", "The gap in r²SCAN is typically 20 to 30% too narrow, by our tests.", "With spin–orbit coupling a gap in r²SCAN is usually too narrow, so it needn't be nearer the real one than the gap without."], "caution": "The crystal's structure or ground state is in some doubt; see the notes after the results.", "values": {"mean_charges_e": {"Tl": 0.86, "H": 0.69, "P": 3.86, "O": -1.55}, "charges_of_unlike_sites_e": {"O1": -1.53, "O2": -1.6, "O3": -1.54, "O4": -1.53, "O5": -1.6, "O6": -1.48}, "mean_basin_volumes_Å3": {"Tl": 33.1, "H": 1.2, "P": 2.9, "O": 17.3}}, "structure": {"cell": {"a": 4.604, "b": 7.179, "c": 10.323, "alpha": 105.5, "beta": 112.65, "gamma": 89.67}, "sites": [["Tl", "2i", 0.1689, 0.1976, 0.4181], ["H", "2i", 0.1628, 0.7125, 0.8987], ["P", "2i", 0.0415, 0.6656, 0.2387], ["P", "2i", 0.5475, 0.164, 0.865], ["O", "2i", 0.0435, 0.5394, 0.7732], ["O", "2i", 0.245, 0.2593, 0.8797], ["O", "2i", 0.1495, 0.8117, 0.3853], ["O", "2i", 0.473, -0.0212, 0.7485], ["O", "2i", 0.2976, 0.6637, 0.168], ["O", "2i", 0.2401, 0.8428, 0.9809]], "relaxed_in": "r²SCAN", "starting_structure": "a guess, made by putting other elements into another crystal's structure, and relaxing or resizing it with learned potentials"}, "ground_state": {"method": "r²SCAN", "program": "our DFT code", "energy_above_hull_meV_per_atom": 0, "magnetic_order": "none"}, "notes_on_the_results": {"notes": ["The basins leave out 4% of the cell, where the density is under 0.001 electrons per bohr³.", "The remaining notes are on the crystal's structure and ground state.", "The crystal's relaxation moved far from the starting structure."]}, "run_times": {"this_property": ["Our DFT code, r²SCAN single point with Bader charges (20 atoms, 140 k-points): 25 s on 16 vCPUs (Intel Xeon)."]}}